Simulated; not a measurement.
{"formula": "RaSrF4", "space_group": "I4_1/amd", "property": "effective masses", "method": {"name": "r²SCAN without spin–orbit coupling or phonons, as the bare bands' conductivity masses, averaged over each edge's carriers at 300 K", "program": "The DFT code and BoltzTraP2 26.3.1"}, "notes": ["A carrier's mass is the harmonic mean over directions.", "The distance to the next band is the least at one k-point, among the states within 0.1 eV of the edge.", "Spin–orbit coupling on its heavy atoms can change the masses markedly.", "Values are capped at 50 mₑ. A heavier mass is only rough, and the interpolation's noise can make it far too light.", "Coordinates of k are in the reciprocal axes of the conventional cell.", "The remaining notes are on the crystal's structure and ground state.", "Nearly all the compounds of Ra from which the hull is built are copies of like elements' compounds, so a missing competing phase is likelier than usual.", "The gap of a halide in r²SCAN is typically 25 to 35% too narrow, by our tests.", "With spin–orbit coupling a gap in r²SCAN is usually too narrow, so it needn't be nearer the real one than the gap without."], "caution": "Some of these results are doubtful; see the notes after them.", "values": {"electron_mass_mₑ": 0.48, "electron_masses_by_direction_mₑ": {"in the ab plane": 0.48, "along c": 0.46}, "electron_density_of_states_mass_mₑ": 0.47, "effective_density_of_conduction_states_at_300_K_per_cm3": 8.1e+18, "conduction_bottom_at": "Γ", "distance_to_the_next_conduction_band_eV": 0.97, "hole_mass_mₑ": 4.2, "hole_masses_by_direction_mₑ": {"in the ab plane": 2.9, "along c": "over 50"}, "hole_density_of_states_mass_mₑ": 12, "effective_density_of_valence_states_at_300_K_per_cm3": 1e+21, "valence_top_at": "zone-boundary point k = (0.5, 0, 0.5)", "distance_to_the_next_valence_band_eV": 0.0}, "structure": {"origin_choice": 2, "cell": {"a": 6.13, "c": 12.035}, "sites": [["Ra", "4a", 0, 0.75, 0.125], ["Sr", "4b", 0, 0.25, 0.375], ["F", "16f", 0.2742, 0, 0]], "relaxed_in": "r²SCAN", "starting_structure": "a guess, made by putting other elements into another crystal's structure, with its cell estimated from like compounds, by learned potentials and a fit to DFT's volumes"}, "ground_state": {"method": "r²SCAN", "program": "dft", "energy_above_hull_meV_per_atom": 28, "magnetic_order": "none"}, "notes_on_the_results": {"notes": ["Holes, whose edge lies at the zone-boundary point k = (0.5, 0, 0.5): 2.87 mₑ in the ab plane and 53 along c, with a harmonic mean of 4.20. Their density-of-states mass, with all bands and valleys, is 11.8 mₑ. At the edge's own wavevector, the next band lies 0.10 eV lower. Among the states within 0.1 eV of the edge, that vertical distance falls to zero."], "on_the_method": {"known_error": "We have no test on bands as narrow as its holes', whose masses depend strongly on the functional, and whose real carriers often hop as small polarons, while in our tests the electrons' masses of 12 semiconductors were 8% off HSE06's."}}, "run_times": {"this_property": ["r²SCAN single point with band energies, 2 runs (12 atoms, 75 k-points): 16 s (bands at 30 k-points) and 16 s (bands at 3 k-points) on 4 vCPUs (Intel Xeon).", "r²SCAN single point with band energies, 4 runs (12 atoms, 75 k-points): from 17 s (bands at 249 k-points) to 33 s (bands at 320 k-points) on 16 vCPUs (Intel Xeon), summing to 89 s.", "BoltzTraP2, band interpolation and Boltzmann transport (12 atoms, 10 bands, 429 irreducible k-points): 14 s on 4 vCPUs (Intel Xeon).", "Together these used 27 vCPU-minutes."]}}